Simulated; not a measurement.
{"series": "Vacancies, alone or with a guest, diffusing along the coincidence interface of NiAl(110) with N-terminated wurtzite AlN(000-1)", "what_changes": "the moving element", "about": "These values are gathered from the members' own records, and the series may have further members that aren't given here. A pair of members is compared in the methods that have both. The methods disagree on it if two put it in opposite orders, each by more than any stated margin, and it's otherwise too close to tell if one is within that margin. Signs are counted likewise. A percentage is null where the mean size is within the margin. Agreement between methods doesn't show that they're right.", "quantities": [{"quantity": "migration barrier in the easiest direction, in eV", "methods_and_checks": ["r²SCAN forms and saddles in the DFT code, from a learned potential's search, with the other methods as single points on those structures, scaled to their own lattices. They're at 0 K, with one defect in a small periodic cell. Each migration barrier counts from the lowest state in its own cell, so an interface that binds the mover can have a higher one than the crystal and still carry more. A migration barrier leaves out the cost of forming the defect. Antisites weren't sought beside a guest, while one of the host's own defects stands for any small group that was found with that atom less or more. Guests weren't tried inside the liner or cap. This sort missed its lab check, of activation energies along wires' interfaces. Differences between liners or caps were off by 0.39 eV, or 128% of their measured size. Real liners and caps are often amorphous, and ours are crystals. The clean interface already has Ni on a site of the crystal's Al (2.8 Å from the plane). Sites here are named by their atoms in the clean cell. So a guest or vacancy in such an atom's place is really on the other sublattice, and its binding includes that antisite's removal, while the other element in its place restores the crystal's order."], "members": [{"member": "the Al vacancy", "note": "At the interface its lowest form is Ni on Al and an empty site of Ni, which in r²SCAN is 0.88 eV under the lowest listed one with no antisite. In the perfect crystal its lowest form is Ni on Al and an empty site of Ni, which in r²SCAN is 0.48 eV under the lowest listed one with no antisite. For the Al vacancy, at the interface: in this narrow cell it can travel through its periodic image, by a closed row of displaced atoms or by leaving a part of itself behind, which is no lone defect's route. Such forms, and the hops whose proposed paths do so, were set aside. ", "r²SCAN": 2.59, "PBEsol": 2.42, "RPBE": 2.35}, {"member": "S in place of Ni, with one Ni vacancy", "note": "For S in place of Ni, with one Ni vacancy, at the interface: its route along [1-10] passes a form with an atom on another element's site, and such routes weren't sought systematically. At the interface a lone Ni vacancy's lowest route passes through antisites in r²SCAN. Those weren't sought systematically beside the guest, so the guest's barrier may be too high, and its values don't compare with that vacancy's.", "r²SCAN": 2.46, "PBEsol": 2.48, "RPBE": 2.27}, {"member": "Cl in place of Ni, with one Ni vacancy", "note": "At the interface a lone Ni vacancy's lowest route passes through antisites in r²SCAN. Those weren't sought systematically beside the guest, so the guest's barrier may be too high, and its values don't compare with that vacancy's.", "r²SCAN": 3.16, "PBEsol": 3.01, "RPBE": 2.92}, {"member": "the Ni vacancy", "r²SCAN": 2.33, "PBEsol": 2.29, "RPBE": 2.19}], "agreement": {"margin": 0.05, "all methods": {"on_each_member's_sign": {"agree": 4, "disagree": 0}, "on_each_pair's_order": {"agree": 5, "disagree": 1}}, "PBEsol against r²SCAN": {"on_each_member's_sign": {"agree": 4, "disagree": 0}, "on_each_pair's_order": {"agree": 5, "disagree": 1}, "mean_difference": -0.085, "mean_absolute_difference_as_percent_of_the_mean_size": 3.6, "mean_absolute_difference_in_changes_between_members_as_percent_of_their_mean_size": 26.0}, "RPBE against r²SCAN": {"on_each_member's_sign": {"agree": 4, "disagree": 0}, "on_each_pair's_order": {"agree": 6, "disagree": 0}, "mean_difference": -0.203, "mean_absolute_difference_as_percent_of_the_mean_size": 7.7, "mean_absolute_difference_in_changes_between_members_as_percent_of_their_mean_size": 13.4}}}, {"quantity": "segregation energy of the lowest state, in eV (negative where it's bound)", "methods_and_checks": ["r²SCAN forms and saddles in the DFT code, from a learned potential's search, with the other methods as single points on those structures, scaled to their own lattices. They're at 0 K, with one defect in a small periodic cell. Each migration barrier counts from the lowest state in its own cell, so an interface that binds the mover can have a higher one than the crystal and still carry more. A migration barrier leaves out the cost of forming the defect. Antisites weren't sought beside a guest, while one of the host's own defects stands for any small group that was found with that atom less or more. Guests weren't tried inside the liner or cap. This sort missed its lab check, of activation energies along wires' interfaces. Differences between liners or caps were off by 0.39 eV, or 128% of their measured size. Real liners and caps are often amorphous, and ours are crystals. The clean interface already has Ni on a site of the crystal's Al (2.8 Å from the plane). Sites here are named by their atoms in the clean cell. So a guest or vacancy in such an atom's place is really on the other sublattice, and its binding includes that antisite's removal, while the other element in its place restores the crystal's order."], "members": [{"member": "the Al vacancy", "note": "At the interface its lowest form is Ni on Al and an empty site of Ni, which in r²SCAN is 0.88 eV under the lowest listed one with no antisite. In the perfect crystal its lowest form is Ni on Al and an empty site of Ni, which in r²SCAN is 0.48 eV under the lowest listed one with no antisite. For the Al vacancy, at the interface: in this narrow cell it can travel through its periodic image, by a closed row of displaced atoms or by leaving a part of itself behind, which is no lone defect's route. Such forms, and the hops whose proposed paths do so, were set aside. ", "r²SCAN": -1.65, "PBEsol": -1.4, "RPBE": -1.5}, {"member": "S in place of Ni, with one Ni vacancy", "note": "For S in place of Ni, with one Ni vacancy, at the interface: its route along [1-10] passes a form with an atom on another element's site, and such routes weren't sought systematically. At the interface a lone Ni vacancy's lowest route passes through antisites in r²SCAN. Those weren't sought systematically beside the guest, so the guest's barrier may be too high, and its values don't compare with that vacancy's.", "r²SCAN": -3.76, "PBEsol": -3.32, "RPBE": -3.36}, {"member": "Cl in place of Ni, with one Ni vacancy", "note": "At the interface a lone Ni vacancy's lowest route passes through antisites in r²SCAN. Those weren't sought systematically beside the guest, so the guest's barrier may be too high, and its values don't compare with that vacancy's.", "r²SCAN": -3.94, "PBEsol": -3.57, "RPBE": -3.52}, {"member": "the Ni vacancy", "r²SCAN": -1.24, "PBEsol": -1.04, "RPBE": -1.17}], "agreement": {"margin": 0.05, "all methods": {"on_each_member's_sign": {"agree": 4, "disagree": 0}, "on_each_pair's_order": {"agree": 6, "disagree": 0}}, "PBEsol against r²SCAN": {"on_each_member's_sign": {"agree": 4, "disagree": 0}, "on_each_pair's_order": {"agree": 6, "disagree": 0}, "mean_difference": 0.315, "mean_absolute_difference_as_percent_of_the_mean_size": 11.9, "mean_absolute_difference_in_changes_between_members_as_percent_of_their_mean_size": 8.2}, "RPBE against r²SCAN": {"on_each_member's_sign": {"agree": 4, "disagree": 0}, "on_each_pair's_order": {"agree": 6, "disagree": 0}, "mean_difference": 0.26, "mean_absolute_difference_as_percent_of_the_mean_size": 9.8, "mean_absolute_difference_in_changes_between_members_as_percent_of_their_mean_size": 12.7}}}, {"quantity": "migration barrier in the easiest direction less the perfect crystal's, in eV", "methods_and_checks": ["r²SCAN forms and saddles in the DFT code, from a learned potential's search, with the other methods as single points on those structures, scaled to their own lattices. They're at 0 K, with one defect in a small periodic cell. Each migration barrier counts from the lowest state in its own cell, so an interface that binds the mover can have a higher one than the crystal and still carry more. A migration barrier leaves out the cost of forming the defect. Antisites weren't sought beside a guest, while one of the host's own defects stands for any small group that was found with that atom less or more. Guests weren't tried inside the liner or cap. This sort missed its lab check, of activation energies along wires' interfaces. Differences between liners or caps were off by 0.39 eV, or 128% of their measured size. Real liners and caps are often amorphous, and ours are crystals. The clean interface already has Ni on a site of the crystal's Al (2.8 Å from the plane). Sites here are named by their atoms in the clean cell. So a guest or vacancy in such an atom's place is really on the other sublattice, and its binding includes that antisite's removal, while the other element in its place restores the crystal's order."], "members": [{"member": "the Al vacancy", "note": "At the interface its lowest form is Ni on Al and an empty site of Ni, which in r²SCAN is 0.88 eV under the lowest listed one with no antisite. In the perfect crystal its lowest form is Ni on Al and an empty site of Ni, which in r²SCAN is 0.48 eV under the lowest listed one with no antisite. For the Al vacancy, at the interface: in this narrow cell it can travel through its periodic image, by a closed row of displaced atoms or by leaving a part of itself behind, which is no lone defect's route. Such forms, and the hops whose proposed paths do so, were set aside. ", "r²SCAN": 0.6, "PBEsol": 0.51, "RPBE": 0.71}, {"member": "S in place of Ni, with one Ni vacancy", "note": "For S in place of Ni, with one Ni vacancy, at the interface: its route along [1-10] passes a form with an atom on another element's site, and such routes weren't sought systematically. At the interface a lone Ni vacancy's lowest route passes through antisites in r²SCAN. Those weren't sought systematically beside the guest, so the guest's barrier may be too high, and its values don't compare with that vacancy's.", "r²SCAN": -0.21, "PBEsol": -0.02, "RPBE": -0.04}, {"member": "Cl in place of Ni, with one Ni vacancy", "note": "At the interface a lone Ni vacancy's lowest route passes through antisites in r²SCAN. Those weren't sought systematically beside the guest, so the guest's barrier may be too high, and its values don't compare with that vacancy's.", "r²SCAN": 0.13, "PBEsol": 0.22, "RPBE": 0.34}, {"member": "the Ni vacancy", "r²SCAN": -0.46, "PBEsol": -0.35, "RPBE": -0.19}], "agreement": {"margin": 0.05, "all methods": {"on_each_member's_sign": {"agree": 3, "disagree": 0, "too_close_to_tell": 1}, "on_each_pair's_order": {"agree": 6, "disagree": 0}}, "PBEsol against r²SCAN": {"on_each_member's_sign": {"agree": 3, "disagree": 0, "too_close_to_tell": 1}, "on_each_pair's_order": {"agree": 6, "disagree": 0}, "mean_difference": 0.075, "mean_absolute_difference_as_percent_of_the_mean_size": 34.3, "mean_absolute_difference_in_changes_between_members_as_percent_of_their_mean_size": 24.4}, "RPBE against r²SCAN": {"on_each_member's_sign": {"agree": 3, "disagree": 0, "too_close_to_tell": 1}, "on_each_pair's_order": {"agree": 6, "disagree": 0}, "mean_difference": 0.19, "mean_absolute_difference_as_percent_of_the_mean_size": 54.3, "mean_absolute_difference_in_changes_between_members_as_percent_of_their_mean_size": 14.8}}}, {"quantity": "activation energy of that mover's dilute flux in the easiest direction less the perfect crystal's, in eV (with the segregation energy counted)", "methods_and_checks": ["r²SCAN forms and saddles in the DFT code, from a learned potential's search, with the other methods as single points on those structures, scaled to their own lattices. They're at 0 K, with one defect in a small periodic cell. Each migration barrier counts from the lowest state in its own cell, so an interface that binds the mover can have a higher one than the crystal and still carry more. A migration barrier leaves out the cost of forming the defect. Antisites weren't sought beside a guest, while one of the host's own defects stands for any small group that was found with that atom less or more. Guests weren't tried inside the liner or cap. This sort missed its lab check, of activation energies along wires' interfaces. Differences between liners or caps were off by 0.39 eV, or 128% of their measured size. Real liners and caps are often amorphous, and ours are crystals. The clean interface already has Ni on a site of the crystal's Al (2.8 Å from the plane). Sites here are named by their atoms in the clean cell. So a guest or vacancy in such an atom's place is really on the other sublattice, and its binding includes that antisite's removal, while the other element in its place restores the crystal's order."], "members": [{"member": "the Al vacancy", "note": "At the interface its lowest form is Ni on Al and an empty site of Ni, which in r²SCAN is 0.88 eV under the lowest listed one with no antisite. In the perfect crystal its lowest form is Ni on Al and an empty site of Ni, which in r²SCAN is 0.48 eV under the lowest listed one with no antisite. For the Al vacancy, at the interface: in this narrow cell it can travel through its periodic image, by a closed row of displaced atoms or by leaving a part of itself behind, which is no lone defect's route. Such forms, and the hops whose proposed paths do so, were set aside. ", "r²SCAN": -1.04, "PBEsol": -0.89, "RPBE": -0.8}, {"member": "S in place of Ni, with one Ni vacancy", "note": "For S in place of Ni, with one Ni vacancy, at the interface: its route along [1-10] passes a form with an atom on another element's site, and such routes weren't sought systematically. At the interface a lone Ni vacancy's lowest route passes through antisites in r²SCAN. Those weren't sought systematically beside the guest, so the guest's barrier may be too high, and its values don't compare with that vacancy's.", "r²SCAN": -3.97, "PBEsol": -3.34, "RPBE": -3.4}, {"member": "Cl in place of Ni, with one Ni vacancy", "note": "At the interface a lone Ni vacancy's lowest route passes through antisites in r²SCAN. Those weren't sought systematically beside the guest, so the guest's barrier may be too high, and its values don't compare with that vacancy's.", "r²SCAN": -3.81, "PBEsol": -3.35, "RPBE": -3.18}, {"member": "the Ni vacancy", "r²SCAN": -1.7, "PBEsol": -1.39, "RPBE": -1.36}], "agreement": {"margin": 0.05, "all methods": {"on_each_member's_sign": {"agree": 4, "disagree": 0}, "on_each_pair's_order": {"agree": 5, "disagree": 0, "too_close_to_tell": 1}}, "PBEsol against r²SCAN": {"on_each_member's_sign": {"agree": 4, "disagree": 0}, "on_each_pair's_order": {"agree": 5, "disagree": 0, "too_close_to_tell": 1}, "mean_difference": 0.388, "mean_absolute_difference_as_percent_of_the_mean_size": 14.7, "mean_absolute_difference_in_changes_between_members_as_percent_of_their_mean_size": 14.6}, "RPBE against r²SCAN": {"on_each_member's_sign": {"agree": 4, "disagree": 0}, "on_each_pair's_order": {"agree": 6, "disagree": 0}, "mean_difference": 0.445, "mean_absolute_difference_as_percent_of_the_mean_size": 16.9, "mean_absolute_difference_in_changes_between_members_as_percent_of_their_mean_size": 12.8}}}]}